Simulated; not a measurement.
{"material": "Pm-3m SrTiO₃(110) on Pm-3m CsHgF₃(110)", "family": "junctions of semiconductors and insulators", "design": {"substrate": "CsHgF3", "film": "SrTiO3", "fit": 1}, "method": "One abrupt interface between two stoichiometric slabs in vacuum, at 0 K, with the film strained to the substrate. Indices are on the axes of each space group's standard setting. Each crystal was relaxed beforehand in r²SCAN+rVV10 in VASP. The learned potential PET-MAD ranked its faces and endings, and with D3 chose the arrangement, and but for magnetic metals and some other magnets set the film's thinning and inner displacements and each slab's far face, which DFT holds as they are. r²SCAN+rVV10 in our DFT code (PAW, 480 eV, dipole correction) relaxed up to 6 Å on each side of the interface, and the same atoms of each slab alone, for up to three pairs of endings. The values are those of the pair with the highest work of separation less the cost of its two cuts, which is the potential's less what the bare slabs gain in DFT. Band edges are those of the unstrained bulk crystals in HSE06, plus any spin–orbit shift from r²SCAN in VASP, lined up by the atoms' potentials in each slab's middle, and followed to the interface along any field there.", "check_against_measurements": {"summary": "The valence offsets were compared with published measurements on 103 pairs, whatever face was measured, and the conduction offsets on 40, many of them derived from measured gaps. They were 0.91 and 0.93 eV off (root mean square). Half of the valence offsets were within 0.38 eV, but 19 missed by over 1 eV, and the worst by 3.9 eV. Sorted afterwards, those with a face that is said to be made neutral by a partly filled plane, or with a warning of a field, did no better than predicting no change, and those with a gap of over 6 eV were about 1.2 eV off. The work and the dipole are unchecked. About a fifth of the library was added after this comparison: most of its magnets, ordered alloys and semimetals, every crystal of over 24 atoms, and those with Pr, Nd or a noble gas.", "properties": {"valence offset": {"bar": "missed, with a mean error in a change of 0.92 eV, against a bar of 0.35 and 1.76 for predicting no change", "least_change_taken_as_resolved": "0.95 eV"}, "conduction offset": {"bar": "missed, with a mean error in a change of 0.70 eV, against a bar of 0.35 and 1.42 for predicting no change", "least_change_taken_as_resolved": "0.95 eV"}}}, "warnings": ["Nothing tests how far the two crystals would react in time, or whether this interface could be grown. Other faces, endings or oxygen contents can give very different values."], "caution": "Some of these results are doubtful; see the notes after them.", "substrate": {"formula": "CsHgF3", "space_group": "Pm-3m", "lattice_lengths_A": [4.573, 4.573, 4.573], "face": "(110)", "cells_in_the_ending": 1, "outer_planes_before_relaxing": "F, CsHgF at 1.6 Å (the cut goes through a plane of F₂, and leaves it partly filled, with F)", "on_the_relaxed_bare_face": "each element's outermost atom lies at a depth of 0.0 Å for F, 1.2 Å for Hg and 1.3 Å for Cs", "hse06_gap_eV": 2.33, "r2scan_rvv10_gap_without_spin_orbit_coupling_eV": 1.19, "spin_orbit_coupling_included": true, "bare_ionisation_energy_eV": 7.56, "bare_electron_affinity_eV": 5.23}, "film": {"formula": "SrTiO3", "space_group": "Pm-3m", "lattice_lengths_A": [3.902, 3.902, 3.902], "face": "(110)", "cells_in_the_ending": 1, "outer_planes_before_relaxing": "O, SrTiO at 1.4 Å, O₂ at 2.8 Å (the cut goes through a plane of O₂, and leaves it partly filled, with O)", "on_the_relaxed_bare_face": "each element's outermost atom lies at a depth of 0.0 Å for O, 1.0 Å for Ti and 1.2 Å for Sr", "note": "The lattice lengths are the unstrained crystal's, and the bare levels the strained film's.", "hse06_gap_eV": 3.34, "r2scan_rvv10_gap_without_spin_orbit_coupling_eV": 2.27, "spin_orbit_coupling_included": true, "bare_ionisation_energy_eV": 7.67, "bare_electron_affinity_eV": 4.33}, "fit": "3 cells of SrTiO₃(110) on 2 of CsHgF₃(110), with [1-11] along [1-10], in 59.1 Å² and 175 atoms; the film is strained by −4.3% and −4.3% in the plane and +2.9% along its normal", "values": {"valence_offset_eV": 0.61, "conduction_offset_eV": 1.61, "work_of_separation_J_per_m2": 1.43, "shortest_distance_across_A": 1.99, "interface_dipole_eV": 0.71, "alignment": "staggered (type II), with the lower conduction edge in CsHgF₃ and the higher valence edge in SrTiO₃"}, "standard_errors": {}, "definitions": {"valence_offset_eV": "The film's valence edge less the substrate's.", "conduction_offset_eV": "The film's conduction edge less the substrate's.", "work_of_separation_J_per_m2": "The energy to part the interface into two relaxed slabs, with the film still strained.", "shortest_distance_across_A": "The shortest distance between an atom of the substrate and one of the film.", "interface_dipole_eV": "How far joining raises the film's levels against the substrate's, from where a common vacuum level puts them."}, "search": ["the learned potential PET-MAD, with D3's dispersion, relaxed 32 placings, and has a work of separation of 1.57 J/m² for this one", "CsHgF₃ ends, before relaxing and in one cell of its face, in F, CsHgF at 1.6 Å (the cut goes through a plane of F₂, and leaves it partly filled, with F)", "SrTiO₃ ends, before relaxing and in one cell of its face, in O, SrTiO at 1.4 Å, O₂ at 2.8 Å (the cut goes through a plane of O₂, and leaves it partly filled, with O)"], "other_endings": [], "bonding": "shortest distance across 1.99 Å (Ti–F, the film's atom first); contacts within 1.17 times their covalent radii and 0.7 Å of both atoms' shortest: Ti–F 5.1 per nm² at 1.99–2.05 Å, O–Hg 3.4 per nm² at 2.03–2.05 Å, Sr–F 10.1 per nm² at 2.48–2.64 Å, O–Cs 3.4 per nm² at 2.94–3.31 Å", "structure": {"cell_A": [[0.0, 6.467, 0.0], [-9.145, 0.0, 0.0], [0.0, 0.0, 56.0]], "symbols": "F Cs Hg F F F Cs Hg F F F Cs Hg F F F Cs Hg F F F Cs Hg F F F Cs Hg F F F Cs Hg F F F Cs Hg F F F Cs Hg F F F Cs Hg F F F Cs Hg F F F Cs Hg F F F Cs Hg F F F Cs Hg F F O Sr Ti O O O Sr Ti O O O Sr Ti O O O Sr Ti O O O Sr Ti O O O Sr Ti O O O Sr Ti O O O Sr Ti O O O Sr Ti O O O Sr Ti O O O Sr Ti O O O Sr Ti O O O Sr Ti O O O Sr Ti O O O Sr Ti O O O Sr Ti O O O Sr Ti O O O Sr Ti O O O Sr Ti O O O Sr Ti O O O Sr Ti O O", "substrate_atoms": 70, "positions_from_the_learned_potential_A": [[-2.29, 4.93, 6.93], [-4.57, 6.31, 8.22], [-2.28, 3.24, 8.15], [-4.57, 2.89, 8.24], [-2.29, 1.61, 9.57], [-2.29, 4.86, 9.95], [-4.57, 3.27, 11.4], [-2.28, 0.06, 11.41], [-4.57, 0.11, 11.41], [-2.29, 4.85, 13.02], [-2.29, 1.62, 13.02], [-4.57, 0.0, 14.64], [-2.29, 3.23, 14.64], [-4.57, 3.23, 14.64], [-2.29, 1.62, 16.25], [-2.29, 4.85, 16.25], [-4.57, 3.23, 17.87], [-2.29, 0.0, 17.87], [-4.57, 0.0, 17.87], [-2.29, 4.85, 19.49], [-2.29, 1.62, 19.49], [-4.57, 0.0, 21.1], [-2.29, 3.23, 21.1], [-4.57, 3.23, 21.1], [-2.29, 1.62, 22.72], [-2.29, 4.85, 22.72], [-4.57, 3.31, 24.28], [-2.3, 0.11, 24.3], [-4.62, 0.17, 24.33], [-2.36, 5.12, 25.87], [-2.91, 1.96, 26.53], [-4.66, 6.17, 27.42], [-1.65, 2.08, 28.13], [-4.55, 2.11, 29.66], [-1.57, 4.23, 29.68], [-6.86, 4.93, 6.93], [-0.0, 6.31, 8.22], [-6.86, 3.24, 8.15], [-9.14, 2.89, 8.24], [-6.86, 1.61, 9.57], [-6.86, 4.86, 9.95], [-9.14, 3.27, 11.4], [-6.86, 0.06, 11.41], [-9.14, 0.11, 11.41], [-6.86, 4.85, 13.02], [-6.86, 1.62, 13.02], [0.0, 0.0, 14.64], [-6.86, 3.23, 14.64], [0.0, 3.23, 14.64], [-6.86, 1.62, 16.25], [-6.86, 4.85, 16.25], [0.0, 3.23, 17.87], [-6.86, 0.0, 17.87], [0.0, 0.0, 17.87], [-6.86, 4.85, 19.49], [-6.86, 1.62, 19.49], [0.0, 0.0, 21.1], [-6.86, 3.23, 21.1], [0.0, 3.23, 21.1], [-6.86, 1.62, 22.72], [-6.86, 4.85, 22.72], [-9.13, 3.32, 24.13], [-6.85, 0.03, 24.37], [-9.1, 0.19, 24.41], [-6.74, 4.75, 25.92], [-6.62, 1.58, 26.31], [-9.1, 5.85, 27.26], [-6.85, 3.1, 27.8], [-8.94, 3.03, 26.93], [-7.64, 0.0, 29.72], [-5.83, 3.85, 49.07], [-6.77, 1.93, 47.88], [-6.66, 5.01, 48.07], [-5.4, 6.46, 48.31], [-7.6, 6.35, 46.6], [-6.11, 4.24, 46.49], [-5.27, 6.28, 45.09], [-8.3, 0.86, 45.16], [-6.83, 2.02, 45.16], [-6.05, 4.15, 43.72], [-7.57, 6.3, 43.72], [-6.81, 1.99, 42.3], [-6.81, 5.23, 42.3], [-5.28, 6.3, 42.3], [-7.57, 6.3, 40.88], [-6.05, 4.15, 40.88], [-5.28, 6.3, 39.46], [-8.33, 0.92, 39.46], [-6.81, 1.99, 39.46], [-6.05, 4.15, 38.04], [-7.57, 6.3, 38.04], [-6.81, 1.99, 36.62], [-6.81, 5.23, 36.62], [-5.28, 6.3, 36.62], [-7.6, 6.33, 35.24], [-6.05, 4.19, 35.21], [-5.26, 6.27, 33.79], [-8.3, 0.88, 33.81], [-6.87, 2.06, 33.87], [-6.01, 4.12, 32.29], [-7.51, 6.29, 32.44], [-6.75, 1.94, 31.0], [-6.75, 5.15, 30.91], [-5.28, 6.29, 30.86], [-6.16, 4.11, 29.45], [-8.88, 1.69, 49.07], [-0.67, 6.24, 47.88], [-0.56, 2.86, 48.07], [-8.45, 4.31, 48.31], [-1.5, 4.19, 46.6], [-0.01, 2.09, 46.49], [-8.32, 4.13, 45.09], [-2.2, 5.17, 45.16], [-0.73, 6.33, 45.16], [-9.09, 1.99, 43.72], [-1.47, 4.15, 43.72], [-0.71, 6.3, 42.3], [-0.71, 3.07, 42.3], [-8.33, 4.15, 42.3], [-1.47, 4.15, 40.88], [-9.09, 1.99, 40.88], [-8.33, 4.15, 39.46], [-2.24, 5.23, 39.46], [-0.71, 6.3, 39.46], [-9.09, 1.99, 38.04], [-1.47, 4.15, 38.04], [-0.71, 6.3, 36.62], [-0.71, 3.07, 36.62], [-8.33, 4.15, 36.62], [-1.48, 4.18, 35.25], [-9.13, 2.01, 35.21], [-8.32, 4.15, 33.81], [-2.22, 5.21, 33.78], [-0.73, 6.36, 33.8], [-9.04, 1.97, 32.32], [-1.39, 4.18, 32.46], [-0.68, 6.27, 31.0], [-0.67, 3.01, 31.02], [-8.37, 4.19, 30.97], [-0.21, 1.91, 29.56], [-2.79, 6.0, 49.07], [-3.72, 4.09, 47.88], [-3.61, 0.7, 48.07], [-2.35, 2.15, 48.31], [-4.55, 2.03, 46.6], [-3.06, 6.4, 46.49], [-2.22, 1.97, 45.09], [-5.25, 3.02, 45.16], [-3.78, 4.17, 45.16], [-3.0, 6.3, 43.72], [-4.52, 1.99, 43.72], [-3.76, 4.15, 42.3], [-3.76, 0.92, 42.3], [-2.24, 1.99, 42.3], [-4.52, 1.99, 40.88], [-3.0, 6.3, 40.88], [-2.24, 1.99, 39.46], [-5.28, 3.07, 39.46], [-3.76, 4.15, 39.46], [-3.0, 6.3, 38.04], [-4.52, 1.99, 38.04], [-3.76, 4.15, 36.62], [-3.76, 0.92, 36.62], [-2.24, 1.99, 36.62], [-4.54, 2.01, 35.25], [-3.01, 6.31, 35.22], [-2.24, 1.99, 33.8], [-5.25, 3.02, 33.77], [-3.76, 4.14, 33.78], [-3.02, 6.28, 32.39], [-4.63, 1.9, 32.46], [-3.73, 4.16, 30.88], [-3.65, 0.84, 30.9], [-2.34, 2.15, 31.21], [-2.79, 6.44, 29.65]], "relaxed_positions_A": [[-2.29, 4.93, 6.93], [-4.57, 6.31, 8.22], [-2.28, 3.24, 8.15], [-4.57, 2.89, 8.24], [-2.29, 1.61, 9.57], [-2.29, 4.86, 9.95], [-4.57, 3.27, 11.4], [-2.28, 0.06, 11.41], [-4.57, 0.11, 11.41], [-2.29, 4.85, 13.02], [-2.29, 1.62, 13.02], [-4.57, 0.0, 14.64], [-2.29, 3.23, 14.64], [-4.57, 3.23, 14.64], [-2.29, 1.62, 16.25], [-2.29, 4.85, 16.25], [-4.57, 3.23, 17.87], [-2.29, 0.0, 17.87], [-4.57, 0.0, 17.87], [-2.29, 4.85, 19.49], [-2.29, 1.62, 19.49], [-4.57, 0.0, 21.1], [-2.29, 3.23, 21.1], [-4.57, 3.23, 21.1], [-2.29, 1.62, 22.72], [-2.29, 4.85, 22.72], [-4.62, 3.29, 24.33], [-2.34, 0.1, 24.33], [-4.61, 0.12, 24.18], [-2.43, 5.02, 25.81], [-2.83, 1.78, 26.35], [-4.74, 6.14, 27.4], [-1.68, 1.94, 28.05], [-4.42, 2.0, 29.49], [-1.5, 4.11, 29.5], [-6.86, 4.93, 6.93], [-0.0, 6.31, 8.22], [-6.86, 3.24, 8.15], [-9.14, 2.89, 8.24], [-6.86, 1.61, 9.57], [-6.86, 4.86, 9.95], [-9.14, 3.27, 11.4], [-6.86, 0.06, 11.41], [-9.14, 0.11, 11.41], [-6.86, 4.85, 13.02], [-6.86, 1.62, 13.02], [0.0, 0.0, 14.64], [-6.86, 3.23, 14.64], [0.0, 3.23, 14.64], [-6.86, 1.62, 16.25], [-6.86, 4.85, 16.25], [0.0, 3.23, 17.87], [-6.86, 0.0, 17.87], [0.0, 0.0, 17.87], [-6.86, 4.85, 19.49], [-6.86, 1.62, 19.49], [0.0, 0.0, 21.1], [-6.86, 3.23, 21.1], [0.0, 3.23, 21.1], [-6.86, 1.62, 22.72], [-6.86, 4.85, 22.72], [-9.13, 3.31, 24.07], [-6.87, 0.06, 24.39], [-9.16, 0.15, 24.3], [-6.86, 4.75, 25.82], [-6.55, 1.56, 26.15], [-9.17, 5.74, 27.2], [-7.1, 3.11, 27.83], [-8.89, 2.79, 26.75], [-7.5, -0.08, 29.53], [-5.72, 3.73, 48.92], [-6.65, 1.82, 47.73], [-6.54, 4.9, 47.92], [-5.28, 6.35, 48.16], [-7.48, 6.23, 46.45], [-5.99, 4.13, 46.34], [-5.16, 6.17, 44.94], [-8.18, 0.75, 45.01], [-6.71, 1.91, 45.01], [-5.93, 4.04, 43.57], [-7.45, 6.19, 43.57], [-6.69, 1.88, 42.15], [-6.69, 5.11, 42.15], [-5.17, 6.19, 42.15], [-7.45, 6.19, 40.73], [-5.93, 4.04, 40.73], [-5.17, 6.19, 39.31], [-8.22, 0.8, 39.31], [-6.69, 1.88, 39.31], [-5.93, 4.04, 37.89], [-7.45, 6.19, 37.89], [-6.69, 1.88, 36.47], [-6.69, 5.11, 36.47], [-5.17, 6.19, 36.47], [-7.48, 6.2, 35.07], [-5.93, 4.07, 35.04], [-5.15, 6.16, 33.63], [-8.19, 0.77, 33.66], [-6.74, 1.93, 33.69], [-5.94, 4.01, 32.14], [-7.42, 6.17, 32.24], [-6.63, 1.83, 30.86], [-6.65, 5.05, 30.77], [-5.15, 6.16, 30.68], [-6.01, 3.97, 29.3], [-8.77, 1.58, 48.92], [-0.56, 6.13, 47.73], [-0.44, 2.74, 47.92], [-8.33, 4.2, 48.16], [-1.39, 4.08, 46.45], [0.1, 1.97, 46.34], [-8.2, 4.01, 44.94], [-2.09, 5.06, 45.01], [-0.61, 6.22, 45.01], [-8.98, 1.88, 43.57], [-1.36, 4.04, 43.57], [-0.6, 6.19, 42.15], [-0.6, 2.96, 42.15], [-8.22, 4.04, 42.15], [-1.36, 4.04, 40.73], [-8.98, 1.88, 40.73], [-8.22, 4.04, 39.31], [-2.12, 5.11, 39.31], [-0.6, 6.19, 39.31], [-8.98, 1.88, 37.89], [-1.36, 4.04, 37.89], [-0.6, 6.19, 36.47], [-0.6, 2.96, 36.47], [-8.22, 4.04, 36.47], [-1.37, 4.06, 35.07], [-9.0, 1.9, 35.04], [-8.2, 4.03, 33.66], [-2.11, 5.1, 33.63], [-0.62, 6.26, 33.62], [-8.9, 1.88, 32.16], [-1.26, 4.09, 32.28], [-0.57, 6.17, 30.86], [-0.56, 2.91, 30.86], [-8.27, 4.09, 30.7], [-0.13, 1.8, 29.39], [-2.67, 5.89, 48.92], [-3.6, 3.97, 47.73], [-3.49, 0.59, 47.92], [-2.23, 2.04, 48.16], [-4.44, 1.92, 46.45], [-2.95, 6.28, 46.34], [-2.11, 1.86, 44.94], [-5.13, 2.9, 45.01], [-3.66, 4.06, 45.01], [-2.88, 6.19, 43.57], [-4.41, 1.88, 43.57], [-3.64, 4.04, 42.15], [-3.64, 0.8, 42.15], [-2.12, 1.88, 42.15], [-4.41, 1.88, 40.73], [-2.88, 6.19, 40.73], [-2.12, 1.88, 39.31], [-5.17, 2.96, 39.31], [-3.64, 4.04, 39.31], [-2.88, 6.19, 37.89], [-4.41, 1.88, 37.89], [-3.64, 4.04, 36.47], [-3.64, 0.8, 36.47], [-2.12, 1.88, 36.47], [-4.42, 1.9, 35.07], [-2.9, 6.2, 35.05], [-2.13, 1.88, 33.64], [-5.14, 2.91, 33.62], [-3.64, 4.03, 33.58], [-2.9, 6.17, 32.21], [-4.52, 1.81, 32.28], [-3.65, 4.04, 30.74], [-3.53, 0.73, 30.74], [-2.23, 2.04, 31.06], [-2.65, 6.38, 29.45]], "largest_force_eV_per_A": 0.061}, "notes_on_the_results": {"warnings": ["CsHgF₃'s bare levels, and so the dipole, are those of its partly filled plane, and may be far from a real surface's. So may the line-up, where the crystals hardly bond.", "In the slab of SrTiO₃, the elements' potentials have shifted from the bulk's by amounts that differ by 0.46 eV, and their mean places its edges.", "SrTiO₃'s bare levels, and so the dipole, are those of its partly filled plane, and may be far from a real surface's. So may the line-up, where the crystals hardly bond.", "The joined cell has rearranged, moving an atom of F in CsHgF₃ by 2.3 Å, and another search could end elsewhere.", "The crystals have begun to react or mix, and the values include that. These atoms have lost at least half of their shortest bonds to their own crystal, and are bonded to the other: 2 F of CsHgF₃ (from Hg to Ti)."]}, "run_times": ["structure search with the learned potential PET-MAD and D3 (175 atoms): 534 s on 16 vCPUs (AMD EPYC).", "r²SCAN+rVV10 potentials and edges of a bulk crystal in our DFT code, 2 runs (5 atoms): 4 to 5 s each on 16 vCPUs (AMD EPYC).", "HSE06 band edges of a bulk crystal in our DFT code, 2 runs (5 atoms): 5 s each on 16 vCPUs (AMD EPYC, Intel Xeon).", "r²SCAN+rVV10 relaxation of a slab in our DFT code, 3 runs (70 to 175 atoms): 86 to 3,081 s each on 16 vCPUs (Intel Xeon).", "r²SCAN+rVV10 single point of a slab in our DFT code, 3 runs (70 to 175 atoms): 39 to 314 s each on 16 vCPUs (Intel Xeon)."]}